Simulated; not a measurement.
{"series": "Single impacts of Ar at 25 eV on monoclinic HfO₂(-111), at 55° from the normal, aimed at point 1 of an evenly scattered sequence", "what_changes": "the surface's ending or coverage, and with it the atoms at the aim", "about": "These values are gathered from the members' own records, and the series may have further members that aren't given here. A pair of members is compared in the methods that have both. The methods disagree on it if two put it in opposite orders, each by more than any stated margin, and it's otherwise too close to tell if one is within that margin. Signs are counted likewise. A percentage is null where the mean size is within the margin. Agreement between methods doesn't show that they're right.", "quantities": [{"quantity": "the share of its energy that the projectile takes away, in %", "methods_and_checks": ["Each value is from one trajectory of a neutral atom into a slab at rest, by Born–Oppenheimer dynamics in VASP in the functional that is named. It hasn't been checked against measurements. The periodic cells are small, which can change what leaves and the damage. Such cells were tested against much larger ones with Ar, on a learned potential. Where either cell lost an atom off its top, both lost as many in about 70%. The counts of broken bonds differed by 28% of their mean. Bonds are judged by distance."], "members": [{"member": "bare monoclinic HfO₂(-111)", "note": "In r²SCAN: The Ar is reflected, and keeps 6.46 eV (25.8% of its energy). Nothing else leaves within 235 fs. Once relaxed, atoms of the slab that have moved by over 1 Å: 2 O (the deepest began 0.6 Å beneath the host's top), of which 1 took a like atom's place. The furthest move is 2.78 Å. Bonds between its remaining atoms that are broken: 2 Hf–O. New ones: 3 Hf–O (2.08 to 2.34 Å).", "r²SCAN": 25.8}, {"member": "fluorinated monoclinic HfO₂(-111), with 18.3 F per nm²", "note": "In r²SCAN: The Ar is reflected, and keeps 6.07 eV (24.3% of its energy). Nothing else leaves within 196 fs. Once relaxed, atoms of the slab that have moved by over 1 Å: none. The furthest move is 0.69 Å. Bonds between its remaining atoms that are broken: 1 Hf–F. New ones: none. That is only a rearrangement, within 0.2 eV of the untouched slab's energy.", "r²SCAN": 24.3}]}, {"quantity": "the projectile's greatest depth beneath the top layer of Hf atoms, in Å", "methods_and_checks": ["Each value is from one trajectory of a neutral atom into a slab at rest, by Born–Oppenheimer dynamics in VASP in the functional that is named. It hasn't been checked against measurements. That layer's height is the one above which the slab at rest has about one such atom per 30 Å²."], "members": [{"member": "bare monoclinic HfO₂(-111)", "note": "Its highest Hf, which is bonded to 6 O, lies 0.3 Å above that layer, and its highest atom of any kind 1.2 Å.", "r²SCAN": -1.65}, {"member": "fluorinated monoclinic HfO₂(-111), with 18.3 F per nm²", "note": "Its highest Hf, which is bonded to 3 O and 5 F, lies 0.3 Å above that layer, and its highest atom of any kind 2.1 Å.", "r²SCAN": -1.52}]}, {"quantity": "the greatest kinetic energy of any of the slab's atoms, in eV", "methods_and_checks": ["Each value is from one trajectory of a neutral atom into a slab at rest, by Born–Oppenheimer dynamics in VASP in the functional that is named. It hasn't been checked against measurements."], "members": [{"member": "bare monoclinic HfO₂(-111)", "r²SCAN": 7.86}, {"member": "fluorinated monoclinic HfO₂(-111), with 18.3 F per nm²", "r²SCAN": 9.17}]}, {"quantity": "the potential energy at the step with the greatest force on the projectile, in eV", "methods_and_checks": ["Single points in VASP on structures from one r²SCAN trajectory for each member, counted from the slab at rest and the projectile far away. All the methods share those structures, and what an impact leaves is partly chance, so their agreement doesn't make a jump between members a trend. No such energy has been checked against a measurement."], "members": [{"member": "bare monoclinic HfO₂(-111)", "r²SCAN": 9.66, "r²SCAN+rVV10": 9.45, "PBEsol": 9.02, "RPBE": 10.52}, {"member": "fluorinated monoclinic HfO₂(-111), with 18.3 F per nm²", "r²SCAN": 9.37, "r²SCAN+rVV10": 9.13, "PBEsol": 8.83, "RPBE": 10.44}], "agreement": {"margin": 0.2, "all methods": {"on_each_member's_sign": {"agree": 2, "disagree": 0}, "on_each_pair's_order": {"agree": 0, "disagree": 0, "too_close_to_tell": 1}}, "r²SCAN+rVV10 against r²SCAN": {"on_each_member's_sign": {"agree": 2, "disagree": 0}, "on_each_pair's_order": {"agree": 1, "disagree": 0}, "mean_difference": -0.225, "mean_absolute_difference_as_percent_of_the_mean_size": 2.4, "mean_absolute_difference_in_changes_between_members_as_percent_of_their_mean_size": 10.3}, "PBEsol against r²SCAN": {"on_each_member's_sign": {"agree": 2, "disagree": 0}, "on_each_pair's_order": {"agree": 0, "disagree": 0, "too_close_to_tell": 1}, "mean_difference": -0.59, "mean_absolute_difference_as_percent_of_the_mean_size": 6.2, "mean_absolute_difference_in_changes_between_members_as_percent_of_their_mean_size": 34.5}, "RPBE against r²SCAN": {"on_each_member's_sign": {"agree": 2, "disagree": 0}, "on_each_pair's_order": {"agree": 0, "disagree": 0, "too_close_to_tell": 1}, "mean_difference": 0.965, "mean_absolute_difference_as_percent_of_the_mean_size": 10.1, "mean_absolute_difference_in_changes_between_members_as_percent_of_their_mean_size": 72.4}}}, {"quantity": "the lasting energy of the relaxed slab and of all that left it, in eV", "methods_and_checks": ["Single points in VASP on structures from one r²SCAN trajectory for each member, counted from the slab at rest and the projectile far away. All the methods share those structures, and what an impact leaves is partly chance, so their agreement doesn't make a jump between members a trend. No such energy has been checked against a measurement. The periodic cells are small, which can change what leaves and the damage. Such cells were tested against much larger ones with Ar, on a learned potential. Where either cell lost an atom off its top, both lost as many in about 70%. The counts of broken bonds differed by 28% of their mean. Bonds are judged by distance."], "members": [{"member": "bare monoclinic HfO₂(-111)", "r²SCAN": 1.41, "r²SCAN+rVV10": 1.42, "PBEsol": 1.24, "RPBE": 1.18}, {"member": "fluorinated monoclinic HfO₂(-111), with 18.3 F per nm²", "r²SCAN": -0.02, "r²SCAN+rVV10": 0.02, "PBEsol": 0.0, "RPBE": -0.19}], "agreement": {"margin": 0.3, "all methods": {"on_each_member's_sign": {"agree": 1, "disagree": 0, "too_close_to_tell": 1}, "on_each_pair's_order": {"agree": 1, "disagree": 0}}, "r²SCAN+rVV10 against r²SCAN": {"on_each_member's_sign": {"agree": 1, "disagree": 0, "too_close_to_tell": 1}, "on_each_pair's_order": {"agree": 1, "disagree": 0}, "mean_difference": 0.025, "mean_absolute_difference_as_percent_of_the_mean_size": 3.5, "mean_absolute_difference_in_changes_between_members_as_percent_of_their_mean_size": 2.1}, "PBEsol against r²SCAN": {"on_each_member's_sign": {"agree": 1, "disagree": 0, "too_close_to_tell": 1}, "on_each_pair's_order": {"agree": 1, "disagree": 0}, "mean_difference": -0.075, "mean_absolute_difference_as_percent_of_the_mean_size": 13.3, "mean_absolute_difference_in_changes_between_members_as_percent_of_their_mean_size": 13.3}, "RPBE against r²SCAN": {"on_each_member's_sign": {"agree": 1, "disagree": 0, "too_close_to_tell": 1}, "on_each_pair's_order": {"agree": 1, "disagree": 0}, "mean_difference": -0.2, "mean_absolute_difference_as_percent_of_the_mean_size": 28.0, "mean_absolute_difference_in_changes_between_members_as_percent_of_their_mean_size": 4.2}}}]}